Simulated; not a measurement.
{"material": "P-4m2 AlGaAs₂(001) [zincblende (100)] on I-42d MgGeP₂(001)", "family": "junctions of semiconductors and insulators", "design": {"substrate": "MgGeP2", "film": "AlGaAs2", "fit": 1}, "method": "One abrupt interface between two stoichiometric slabs in vacuum, at 0 K, with the film strained to the substrate. Indices are on the axes of each space group's standard setting. Each crystal was relaxed beforehand in r²SCAN+rVV10 in VASP. The learned potential PET-MAD ranked its faces and endings, and with D3 chose the arrangement, and but for magnetic metals and some other magnets set the film's thinning and inner displacements and each slab's far face, which DFT holds as they are. r²SCAN+rVV10 in our DFT code (PAW, 480 eV, dipole correction) relaxed up to 6 Å on each side of the interface, and the same atoms of each slab alone, for up to three pairs of endings. The values are those of the pair with the highest work of separation less the cost of its two cuts, which is the potential's less what the bare slabs gain in DFT. A further search with PET-MAD and D3 then tried AlGaAs₂(001) with endings that keep alternate atoms of a plane, as on a chessboard. Its best pair of endings was relaxed in the same way, with its next if that was within 0.5 J/m², unless the potential put them over 1.5 J/m² behind the first search's best. They're ranked against single points of the first search's leading pair on that build, whose relaxed bare substrate they use where they share it. In that ranking the cuts' costs are from the bare slabs' DFT energies. Any lead of under 0.4 J/m² then counts as a tie, as does one against a further pair that rests on the cost of a slab whose two faces are unlike. Band edges are those of the unstrained bulk crystals in HSE06, plus any spin–orbit shift, lined up by the atoms' potentials in each slab's middle, and followed to the interface along any field there. The spin–orbit shifts of MgGeP₂ and AlGaAs₂ are from r²SCAN in VASP.", "check_against_measurements": {"summary": "The valence offsets were compared with published measurements on 103 pairs, whatever face was measured, and the conduction offsets on 40, many of them derived from measured gaps. They were 0.91 and 0.93 eV off (root mean square). Half of the valence offsets were within 0.38 eV, but 19 missed by over 1 eV, and the worst by 3.9 eV. Sorted afterwards, those with a face that is said to be made neutral by a partly filled plane, or with a warning of a field, did no better than predicting no change, and those with a gap of over 6 eV were about 1.2 eV off. The work and the dipole are unchecked. About a fifth of the library was added after this comparison: most of its magnets, ordered alloys and semimetals, every crystal of over 24 atoms, and those with Pr, Nd or a noble gas.", "properties": {"valence offset": {"bar": "missed, with a mean error in a change of 0.92 eV, against a bar of 0.35 and 1.76 for predicting no change", "least_change_taken_as_resolved": "0.95 eV"}, "conduction offset": {"bar": "missed, with a mean error in a change of 0.70 eV, against a bar of 0.35 and 1.42 for predicting no change", "least_change_taken_as_resolved": "0.95 eV"}}}, "known_limit": "Our DFT code often warns that a k-mesh, which is shifted off Γ, lacks the crystal's symmetry. For 107 bulk crystals with that warning, the HSE06 gaps were within 0.1 eV of VASP's. Its effect on the slabs is untested.", "warnings": ["Under this face, AlGaAs₂'s ordered cell has planes with unlike shares of Ga and Al, where a random alloy's are alike. So its bare levels and the values belong to this ordering and ending, and needn't be the alloy's.", "AlGaAs₂ is a small ordered cell, which stands for a crystal whose mixed atoms are usually disordered. Its gap and band edges may differ from a random one's by a few tenths of an eV.", "Nothing tests how far the two crystals would react in time, or whether this interface could be grown. Other faces, endings or oxygen contents can give very different values."], "caution": "Some of these results are doubtful; see the notes after them.", "substrate": {"formula": "MgGeP2", "space_group": "I-42d", "lattice_lengths_A": [5.746, 5.746, 10.588], "face": "(001)", "cells_in_the_ending": 1, "outer_planes_before_relaxing": "P, MgGe at 1.3 Å, P₂ at 2.6 Å (the cut goes through a plane of P₂, and leaves it partly filled, with P)", "on_the_relaxed_bare_face": "each element's outermost atom lies at a depth of 0.0 Å for P, 1.1 Å for Mg and 1.5 Å for Ge", "hse06_gap_eV": 2.09, "r2scan_rvv10_gap_without_spin_orbit_coupling_eV": 1.67, "spin_orbit_coupling_included": true, "bare_ionisation_energy_eV": null, "bare_electron_affinity_eV": null}, "film": {"formula": "AlGaAs2", "space_group": "P-4m2", "lattice_lengths_A": [3.996, 3.996, 5.672], "face": "(001)", "cells_in_the_ending": 2, "outer_planes_before_relaxing": "As, Al₂ at 1.4 Å, As₂ at 2.8 Å", "on_the_relaxed_bare_face": "each element's outermost atom lies at a depth of 0.0 Å for As, 1.8 Å for Al and 4.5 Å for Ga", "note": "The lattice lengths are the unstrained crystal's, and the bare levels the strained film's.", "hse06_gap_eV": 1.75, "r2scan_rvv10_gap_without_spin_orbit_coupling_eV": 1.46, "spin_orbit_coupling_included": true, "bare_ionisation_energy_eV": null, "bare_electron_affinity_eV": null}, "fit": "2 cells of AlGaAs₂(001) on 1 of MgGeP₂(001), in 33.0 Å² and 60 atoms; the film is strained by +1.7% and +1.7% in the plane and −1.6% along its normal", "values": {"valence_offset_eV": 0.46, "conduction_offset_eV": 0.12, "work_of_separation_J_per_m2": null, "shortest_distance_across_A": 2.38, "interface_dipole_eV": null, "alignment": "between types I and II, as the two conduction edges are nearly level"}, "standard_errors": {"work_of_separation_J_per_m2": null, "valence_offset_eV": 0.03, "conduction_offset_eV": 0.03, "interface_dipole_eV": null}, "definitions": {"valence_offset_eV": "The film's valence edge less the substrate's.", "conduction_offset_eV": "The film's conduction edge less the substrate's.", "work_of_separation_J_per_m2": "The energy to part the interface into two relaxed slabs, with the film still strained.", "shortest_distance_across_A": "The shortest distance between an atom of the substrate and one of the film.", "interface_dipole_eV": "How far joining raises the film's levels against the substrate's, from where a common vacuum level puts them.", "standard_errors": "Rough allowances for tied endings, a field in a slab, charge in r²SCAN's bands or a semimetal's gap on the k-mesh. They aren't statistical, and leave out the method's own error."}, "search": ["MgGeP₂ ends, before relaxing and in one cell of its face, in P, MgGe at 1.3 Å, P₂ at 2.6 Å (the cut goes through a plane of P₂, and leaves it partly filled, with P)", "AlGaAs₂(001) is made neutral by a partly filled outer plane, and ends, before relaxing and in 2 cells of its face, in As, Al₂ at 1.4 Å, As₂ at 2.8 Å", "AlGaAs₂'s indices are on its ordered cell's axes, and its (001) is the (100) face of its parent zincblende"], "other_endings": null, "bonding": "shortest distance across 2.38 Å (Al–P, the film's atom first); contacts within 1.17 times their covalent radii and 0.7 Å of both atoms' shortest: Al–P 6.1 per nm² at 2.38–2.40 Å, As–Ge 3.0 per nm² at 2.43 Å, As–Mg 3.0 per nm² at 2.57 Å", "structure": {"cell_A": [[5.746, 0.0, 0.0], [0.0, 5.746, 0.0], [0.0, 0.0, 56.0]], "symbols": "P Mg Ge P P Mg Ge P P Mg Ge P P Mg Ge P P Mg Ge P P Mg Ge P P Mg Ge P As Ga Ga As As Al Al As As Ga Ga As As Al Al As As Ga Ga As As Al Al As As Ga Ga As As Al Al As", "substrate_atoms": 28, "positions_from_the_learned_potential_A": [[1.78, 5.03, 7.38], [2.58, 3.06, 8.67], [0.43, 5.41, 9.03], [1.27, 1.48, 10.17], [4.48, 4.21, 10.06], [2.94, 0.01, 11.41], [5.73, 2.87, 11.52], [4.31, 1.6, 12.82], [1.46, 4.16, 12.77], [0.0, 0.0, 14.12], [2.87, 2.87, 14.12], [4.14, 4.31, 15.45], [1.61, 1.44, 15.45], [0.0, 2.87, 16.77], [2.87, 0.0, 16.77], [1.44, 4.48, 18.09], [4.31, 1.26, 18.09], [2.87, 2.87, 19.42], [0.0, 0.0, 19.42], [1.25, 1.44, 20.74], [4.5, 4.3, 20.73], [2.88, 5.74, 22.01], [5.74, 2.87, 22.09], [4.27, 1.59, 23.37], [1.48, 4.14, 23.36], [0.05, 0.04, 24.64], [2.86, 2.86, 24.73], [1.52, 1.48, 26.1], [1.4, 1.49, 48.62], [0.38, 0.38, 46.83], [2.5, 2.5, 46.83], [4.31, 1.44, 45.53], [1.44, 4.32, 45.53], [5.73, 2.9, 44.13], [2.9, 5.74, 44.12], [1.44, 1.45, 42.74], [4.32, 4.32, 42.74], [0.01, 0.01, 41.34], [2.88, 2.88, 41.34], [4.32, 1.45, 39.94], [1.45, 4.32, 39.94], [0.01, 2.88, 38.55], [2.88, 0.01, 38.55], [1.44, 1.45, 37.16], [4.32, 4.32, 37.16], [0.01, 0.01, 35.76], [2.88, 2.88, 35.76], [4.32, 1.45, 34.36], [1.45, 4.32, 34.36], [0.01, 2.88, 32.97], [2.88, 0.01, 32.97], [1.46, 1.46, 31.59], [4.31, 4.31, 31.59], [0.0, 0.01, 30.22], [2.89, 2.89, 30.16], [4.36, 1.43, 28.79], [1.41, 4.34, 28.8], [0.04, 2.86, 27.39], [2.85, 0.04, 27.44], [4.25, 4.31, 26.09]], "relaxed_positions_A": [[1.78, 5.03, 7.38], [2.58, 3.06, 8.67], [0.43, 5.41, 9.03], [1.27, 1.48, 10.17], [4.48, 4.21, 10.06], [2.94, 0.01, 11.41], [5.73, 2.87, 11.52], [4.31, 1.6, 12.82], [1.46, 4.16, 12.77], [0.0, 0.0, 14.12], [2.87, 2.87, 14.12], [4.14, 4.31, 15.45], [1.61, 1.44, 15.45], [0.0, 2.87, 16.77], [2.87, 0.0, 16.77], [1.44, 4.48, 18.09], [4.31, 1.26, 18.09], [2.87, 2.87, 19.42], [0.0, 0.0, 19.42], [1.25, 1.44, 20.74], [4.5, 4.3, 20.73], [2.88, 5.74, 22.01], [5.74, 2.87, 22.09], [4.27, 1.59, 23.37], [1.48, 4.14, 23.36], [0.05, 0.04, 24.64], [2.86, 2.86, 24.73], [1.52, 1.48, 26.1], [1.4, 1.49, 48.62], [0.38, 0.38, 46.83], [2.5, 2.5, 46.83], [4.31, 1.44, 45.53], [1.44, 4.32, 45.53], [5.73, 2.9, 44.13], [2.9, 5.74, 44.12], [1.44, 1.45, 42.74], [4.32, 4.32, 42.74], [0.01, 0.01, 41.34], [2.88, 2.88, 41.34], [4.32, 1.45, 39.94], [1.45, 4.32, 39.94], [0.01, 2.88, 38.55], [2.88, 0.01, 38.55], [1.44, 1.45, 37.16], [4.32, 4.32, 37.16], [0.01, 0.01, 35.76], [2.88, 2.88, 35.76], [4.32, 1.45, 34.36], [1.45, 4.32, 34.36], [0.01, 2.88, 32.97], [2.88, 0.01, 32.97], [1.46, 1.46, 31.59], [4.31, 4.31, 31.59], [0.0, 0.01, 30.22], [2.89, 2.89, 30.16], [4.36, 1.43, 28.79], [1.41, 4.34, 28.8], [0.04, 2.86, 27.39], [2.85, 0.04, 27.44], [4.25, 4.31, 26.09]], "largest_force_eV_per_A": 0.079}, "notes_on_the_results": {"warnings": ["MgGeP₂'s bare levels, and so the dipole, are those of its partly filled plane, and may be far from a real surface's. So may the line-up, where the crystals hardly bond.", "Alone, the slab of AlGaAs₂ has states deep in its gap, as a face that isn't fully reconstructed does. Its bare levels, the dipole and the work may therefore be far from a real surface's, and so may the line-up where the crystals hardly bond.", "Another arrangement ties with the reported one, so its values could have come first.", "The comparison with measurements was made on an earlier build than this pair's runs, and wasn't repeated on theirs."], "why_null": "Values of bare_ionisation_energy_eV, bare_electron_affinity_eV, work_of_separation_J_per_m2, interface_dipole_eV and other_endings that aren't known to be sound are left out."}, "run_times": ["structure search with the learned potential PET-MAD and D3 (60 atoms): 147 s on 16 vCPUs (AMD EPYC).", "r²SCAN+rVV10 potentials and edges of a bulk crystal in our DFT code, 2 runs (4 to 8 atoms): 5 to 7 s each on 16 vCPUs (AMD EPYC, Intel Xeon).", "HSE06 band edges of a bulk crystal in our DFT code, 2 runs (4 to 8 atoms): 9 to 10 s each on 16 vCPUs (AMD EPYC).", "r²SCAN+rVV10 relaxation of a slab in our DFT code, 3 runs (28 to 60 atoms): 34 to 154 s each on 16 vCPUs (AMD EPYC, Intel Xeon).", "r²SCAN+rVV10 single point of a slab in our DFT code, 3 runs (28 to 60 atoms): 21 to 32 s each on 16 vCPUs (AMD EPYC, Intel Xeon).", "structure search with the learned potential PET-MAD and D3 (60 atoms): 169 s on 16 vCPUs (Intel Xeon).", "r²SCAN+rVV10 single point of a slab in our DFT code, 7 runs (28 to 60 atoms): 17 to 91 s each on 8 vCPUs (AMD EPYC, Intel Xeon).", "potentials and band edges of a bulk crystal in our DFT code, in r²SCAN+rVV10, 2 runs (4 to 8 atoms): 5 to 9 s each on 16 vCPUs (Intel Xeon).", "r²SCAN+rVV10 relaxation of a slab in our DFT code, 2 runs (60 atoms): 35 to 296 s each on 16 vCPUs (AMD EPYC, Intel Xeon).", "r²SCAN+rVV10 relaxation of a slab in our DFT code, 2 runs (32 atoms): 48 to 50 s each on 8 vCPUs (AMD EPYC).", "energies of bare slabs, with their faces cut and relaxed, in the learned potential PET-MAD with D3, 2 runs (32 atoms): 49 s each on 4 vCPUs (AMD EPYC).", "HSE06 band edges of MgGeP₂, at listed points and over the zone, in our DFT code (8 atoms): 14 s on 16 vCPUs (AMD EPYC).", "HSE06 band edges of AlGaAs₂, at listed points and over the zone, in our DFT code (4 atoms): 11 s on 16 vCPUs (AMD EPYC)."]}